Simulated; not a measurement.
{"material": "I4/mmm MoSi₂(001) on Fm-3m GeTe(100)", "family": "metals on semiconductors and insulators", "design": {"substrate": "GeTe Fm-3m", "film": "MoSi2", "fit": 1}, "method": "One abrupt interface between two stoichiometric slabs in vacuum, at 0 K, with the film strained to the substrate. Indices are on the axes of each space group's standard setting. Each crystal was relaxed beforehand in r²SCAN+rVV10 in VASP. The learned potential PET-MAD ranked its faces and endings, and with D3 chose the arrangement, and but for magnetic metals and some other magnets set the film's thinning and inner displacements and each slab's far face, which DFT holds as they are. r²SCAN+rVV10 in our DFT code (PAW, 480 eV, dipole correction) relaxed up to 6 Å on each side of the interface, and the same atoms of each slab alone, for up to three pairs of endings. The values are those of the pair with the highest work of separation less the cost of its two cuts, which is the potential's less what the bare slabs gain in DFT. Band edges are those of the unstrained bulk crystals in HSE06, plus any spin–orbit shift from r²SCAN in VASP, lined up by the atoms' potentials in each slab's middle, and followed to the interface along any field there.", "check_against_measurements": {"summary": "The barriers were compared with published measurements on 249 pairs, whatever face was measured and with a pair's two barriers related by its measured gap, and were 0.45 eV off for electrons and 0.53 for holes (root mean square), with the largest misses on wide gaps. Their differences between two substrates under one metal beat predicting none, though for electrons only narrowly without the gaps of over 5 eV, but those between two metals on one substrate didn't: they were 0.44 eV off against 0.38, though 70% of those measured at 0.2 eV or more had the right sign. The works were compared with those of 62 pairs, mostly from liquid drops on ceramics or glass and then raised by 28% (the median by which the solid metals' calculated surface energies exceed their liquids' measured surface tensions), and were 0.76 J/m² too high on average, most of all on nitrides, SiC and diamond, and their differences were worse than predicting none (1.04 against 0.54 J/m²). The dipole is unchecked. Where two metals' barriers were calculated to differ by 0.65 eV or more, the measured difference was typically a third of that, so a ranking of metals is the calculation's, and may not hold in real contacts. The 25 electron barriers that were calculated at 0.6 eV or less, with 1.5 eV or more for holes, were 0.5 eV too low on average. About a fifth of the library was added after this comparison: most of its magnets, ordered alloys and semimetals, every crystal of over 24 atoms, and those with Pr, Nd or a noble gas. Eleven electron barriers with those metals, seven of them Cr's, were then 0.77 eV off, or 0.43 without Cr on BN, which was 2.2 eV too low. Three more were stopped unfinished.", "properties": {"electron barrier": {"bar": "missed, with an error in a change of substrate of 0.63 eV, against a bar of 0.40 and 1.31 for predicting no change", "least_change_taken_as_resolved": "0.65 eV"}, "hole barrier": {"bar": "missed, with an error in a change of substrate of 0.80 eV, against a bar of 0.40 and 1.71 for predicting no change", "least_change_taken_as_resolved": "0.8 eV"}}, "failed": {"a barrier's change between two metals on one substrate": "an error of 0.44 eV, against a bar of 0.40 and 0.38 for predicting no change", "work of separation": "an error in a change of 1.04 J/m², against a bar of 0.45 and 0.54 for predicting no change"}}, "known_limit": "Against measurements of liquid metals on crystals with a gap, this method's works of separation did worse than predicting no change. They are those of ideal, clean faces, and can be many times the measured ones, above all on diamond, SiC and nitrides. Our DFT code often warns that a k-mesh, which is shifted off Γ, lacks the crystal's symmetry. For 107 bulk crystals with that warning, the HSE06 gaps were within 0.1 eV of VASP's. Its effect on the slabs is untested.", "warnings": ["Spin–orbit coupling may close or invert GeTe's gap, which these edges don't allow for, so they may be out by a few tenths of an eV.", "Nothing tests how far the two crystals would react in time, or whether this interface could be grown. Other faces, endings or oxygen contents can give very different values."], "caution": "Some of these results are doubtful; see the notes after them.", "substrate": {"formula": "GeTe", "space_group": "Fm-3m", "lattice_lengths_A": [5.945, 5.945, 5.945], "face": "(100)", "cells_in_the_ending": 1, "outer_planes_before_relaxing": "GeTe, GeTe at 3.0 Å", "on_the_relaxed_bare_face": "each element's outermost atom lies at a depth of 0.0 Å for Te and 0.2 Å for Ge", "hse06_gap_eV": 0.28, "r2scan_rvv10_gap_without_spin_orbit_coupling_eV": 0.12, "spin_orbit_coupling_included": true, "bare_ionisation_energy_eV": 4.32, "bare_electron_affinity_eV": 4.04}, "film": {"formula": "MoSi2", "space_group": "I4/mmm", "lattice_lengths_A": [3.198, 3.198, 7.817], "face": "(001)", "cells_in_the_ending": 1, "outer_planes_before_relaxing": "Si, Mo at 1.3 Å, Si at 2.6 Å", "on_the_relaxed_bare_face": "each element's outermost atom lies at a depth of 0.0 Å for Si and 1.2 Å for Mo", "note": "The lattice lengths are the unstrained crystal's, and the bare levels the strained film's.", "bare_work_function_eV": 4.61}, "fit": "9 cells of MoSi₂(001) on 5 of GeTe(100), with [010] along [01-3], in 88.3 Å² and 161 atoms; the film is strained by −2.0% and −2.0% in the plane and +1.1% along its normal", "values": {"electron_barrier_eV": 0.38, "hole_barrier_eV": -0.1, "work_of_separation_J_per_m2": 1.41, "shortest_distance_across_A": 2.44, "interface_dipole_eV": 0.19}, "standard_errors": {"electron_barrier_eV": 0.2, "hole_barrier_eV": 0.2, "interface_dipole_eV": 0.2}, "definitions": {"electron_barrier_eV": "The substrate's conduction edge less the Fermi level.", "hole_barrier_eV": "The Fermi level less the substrate's valence edge.", "work_of_separation_J_per_m2": "The energy to part the interface into two relaxed slabs, with the film still strained.", "shortest_distance_across_A": "The shortest distance between an atom of the substrate and one of the film.", "interface_dipole_eV": "How far joining raises the film's levels against the substrate's, from where a common vacuum level puts them.", "standard_errors": "Rough allowances for tied endings, a field in a slab, charge in r²SCAN's bands or a semimetal's gap on the k-mesh. They aren't statistical, and leave out the method's own error."}, "search": ["the learned potential PET-MAD, with D3's dispersion, relaxed 32 placings, and has a work of separation of 1.16 J/m² for this one", "GeTe ends, before relaxing and in one cell of its face, in GeTe, GeTe at 3.0 Å", "MoSi₂ ends, before relaxing and in one cell of its face, in Si, Mo at 1.3 Å, Si at 2.6 Å"], "other_endings": [], "bonding": "shortest distance across 2.44 Å (Si–Ge, the film's atom first); contacts within 1.17 times their covalent radii and 0.7 Å of both atoms' shortest: Si–Ge 5.7 per nm² at 2.44–2.49 Å, Si–Te 4.5 per nm² at 2.63–2.64 Å", "structure": {"cell_A": [[4.204, 8.407, 0.0], [-8.407, 4.204, 0.0], [0.0, 0.0, 48.0]], "symbols": "Ge Te Ge Te Ge Te Ge Te Ge Te Ge Te Ge Te Ge Te Ge Te Ge Te Ge Te Ge Te Ge Te Ge Te Ge Te Ge Te Ge Te Ge Te Ge Te Ge Te Ge Te Ge Te Ge Te Ge Te Ge Te Ge Te Ge Te Ge Te Ge Te Ge Te Ge Te Ge Te Ge Te Ge Te Ge Te Ge Te Ge Te Ge Te Ge Te Ge Te Si Mo Si Si Mo Si Si Mo Si Si Mo Si Si Mo Si Si Mo Si Si Mo Si Si Mo Si Si Mo Si Si Mo Si Si Mo Si Si Mo Si Si Mo Si Si Mo Si Si Mo Si Si Mo Si Si Mo Si Si Mo Si Si Mo Si Si Mo Si Si Mo Si Si Mo Si Si Mo Si Si Mo Si Si Mo Si Si Mo Si Si Mo Si", "substrate_atoms": 80, "positions_from_the_learned_potential_A": [[-2.1, 6.47, 7.19], [-4.2, 4.08, 7.01], [-4.21, 4.3, 9.85], [-2.1, 6.2, 9.97], [-2.1, 6.31, 12.99], [-4.2, 4.2, 12.99], [-4.2, 4.2, 15.96], [-2.1, 6.31, 15.96], [-2.1, 6.31, 18.93], [-4.2, 4.2, 18.93], [-4.2, 4.2, 21.91], [-2.1, 6.31, 21.91], [-2.08, 6.51, 24.79], [-4.23, 4.2, 24.8], [-4.96, 4.02, 28.32], [-1.82, 6.1, 27.99], [-2.1, 10.68, 7.19], [-4.2, 8.29, 7.01], [-4.21, 8.5, 9.85], [-2.1, 10.41, 9.97], [-2.1, 10.51, 12.99], [-4.2, 8.41, 12.99], [-4.2, 8.41, 15.96], [-2.1, 10.51, 15.96], [-2.1, 10.51, 18.93], [-4.2, 8.41, 18.93], [-4.2, 8.41, 21.91], [-2.1, 10.51, 21.91], [-2.13, 10.73, 24.78], [-4.2, 8.37, 24.8], [-4.0, 7.7, 28.31], [-2.35, 10.24, 27.98], [-6.3, 6.47, 7.19], [-4.2, 12.49, 7.01], [-0.0, 0.09, 9.85], [-6.3, 6.2, 9.97], [-6.31, 6.31, 12.99], [0.0, 0.0, 12.99], [0.0, 0.0, 15.96], [-6.31, 6.31, 15.96], [-6.31, 6.31, 18.93], [0.0, 0.0, 18.93], [0.0, 0.0, 21.91], [-6.31, 6.31, 21.91], [-6.31, 6.53, 24.78], [-8.39, 4.2, 24.8], [-0.23, 0.78, 28.32], [-6.31, 6.35, 27.57], [2.1, 6.47, 7.19], [0.0, 4.08, 7.01], [-0.0, 4.3, 9.85], [2.1, 6.2, 9.97], [2.1, 6.31, 12.99], [0.0, 4.2, 12.99], [0.0, 4.2, 15.96], [2.1, 6.31, 15.96], [2.1, 6.31, 18.93], [0.0, 4.2, 18.93], [0.0, 4.2, 21.91], [2.1, 6.31, 21.91], [2.14, 6.56, 24.86], [0.01, 4.18, 24.8], [0.73, 4.45, 28.31], [2.31, 6.63, 27.98], [-2.1, 2.27, 7.19], [0.0, 8.29, 7.01], [-0.0, 8.5, 9.85], [-2.1, 2.0, 9.97], [-2.1, 2.1, 12.99], [0.0, 8.41, 12.99], [0.0, 8.41, 15.96], [-2.1, 2.1, 15.96], [-2.1, 2.1, 18.93], [0.0, 8.41, 18.93], [0.0, 8.41, 21.91], [-2.1, 2.1, 21.91], [-2.13, 2.38, 24.85], [0.0, 8.38, 24.86], [-0.03, 8.44, 28.1], [-2.42, 2.36, 27.98], [-2.82, 9.88, 40.99], [-4.93, 9.17, 39.71], [-2.83, 9.87, 38.45], [-0.73, 10.57, 37.14], [-2.83, 9.87, 35.85], [-4.93, 9.17, 34.55], [-2.83, 9.88, 33.25], [-4.92, 9.18, 31.97], [-2.78, 9.9, 30.65], [-5.63, 4.27, 40.99], [-3.53, 11.98, 39.71], [-5.63, 4.27, 38.45], [-3.53, 4.97, 37.14], [-5.63, 4.27, 35.85], [-3.53, 11.98, 34.55], [-5.63, 4.26, 33.24], [-3.54, 11.97, 31.97], [-5.66, 4.29, 30.65], [-4.22, 7.07, 40.99], [-6.33, 6.37, 39.71], [-4.23, 7.07, 38.45], [-2.13, 7.77, 37.14], [-4.23, 7.07, 35.85], [-6.33, 6.37, 34.55], [-4.23, 7.07, 33.24], [-6.33, 6.37, 32.0], [-4.25, 7.04, 30.65], [-0.02, 8.47, 40.99], [-2.13, 7.77, 39.71], [-0.02, 8.47, 38.45], [2.07, 9.17, 37.14], [-0.03, 8.47, 35.85], [-2.13, 7.78, 34.55], [-0.03, 8.47, 33.23], [-2.13, 7.79, 31.98], [-0.03, 8.47, 30.61], [-2.82, 2.87, 40.99], [-0.72, 10.57, 39.71], [-2.83, 2.87, 38.45], [-0.73, 3.57, 37.14], [-2.83, 2.87, 35.85], [-0.72, 10.57, 34.55], [-2.82, 2.86, 33.25], [-0.71, 10.58, 31.98], [-2.8, 2.83, 30.65], [-1.42, 5.67, 40.99], [-3.53, 4.97, 39.71], [-1.42, 5.67, 38.45], [0.67, 6.37, 37.14], [-1.43, 5.67, 35.85], [-3.53, 4.97, 34.55], [-1.44, 5.67, 33.25], [-3.53, 4.96, 31.97], [-1.46, 5.72, 30.65], [2.78, 7.07, 40.99], [0.68, 6.37, 39.71], [2.78, 7.07, 38.45], [-3.53, 11.98, 37.14], [2.77, 7.07, 35.85], [0.67, 6.37, 34.55], [2.77, 7.06, 33.24], [0.65, 6.36, 31.98], [2.73, 7.04, 30.65], [-0.02, 1.47, 40.99], [2.08, 9.17, 39.71], [-0.02, 1.47, 38.45], [-6.33, 6.37, 37.14], [-0.03, 1.47, 35.85], [2.07, 9.17, 34.55], [-0.03, 1.46, 33.24], [2.08, 9.15, 31.98], [0.0, 1.49, 30.65], [1.38, 4.27, 40.99], [-0.72, 3.57, 39.71], [1.38, 4.27, 38.45], [-4.93, 9.17, 37.14], [1.37, 4.27, 35.85], [-0.73, 3.57, 34.55], [1.37, 4.27, 33.24], [-0.73, 3.58, 31.97], [1.4, 4.24, 30.65]], "relaxed_positions_A": [[-2.1, 6.47, 7.19], [-4.2, 4.08, 7.01], [-4.21, 4.3, 9.85], [-2.1, 6.2, 9.97], [-2.1, 6.31, 12.99], [-4.2, 4.2, 12.99], [-4.2, 4.2, 15.96], [-2.1, 6.31, 15.96], [-2.1, 6.31, 18.93], [-4.2, 4.2, 18.93], [-4.2, 4.2, 21.91], [-2.1, 6.31, 21.91], [-2.1, 6.52, 24.73], [-4.23, 4.22, 24.82], [-4.99, 4.01, 28.34], [-1.79, 6.09, 28.13], [-2.1, 10.68, 7.19], [-4.2, 8.29, 7.01], [-4.21, 8.5, 9.85], [-2.1, 10.41, 9.97], [-2.1, 10.51, 12.99], [-4.2, 8.41, 12.99], [-4.2, 8.41, 15.96], [-2.1, 10.51, 15.96], [-2.1, 10.51, 18.93], [-4.2, 8.41, 18.93], [-4.2, 8.41, 21.91], [-2.1, 10.51, 21.91], [-2.11, 10.72, 24.74], [-4.21, 8.41, 24.83], [-3.99, 7.68, 28.34], [-2.37, 10.2, 28.13], [-6.3, 6.47, 7.19], [-4.2, 12.49, 7.01], [-0.0, 0.09, 9.85], [-6.3, 6.2, 9.97], [-6.31, 6.31, 12.99], [0.0, 0.0, 12.99], [0.0, 0.0, 15.96], [-6.31, 6.31, 15.96], [-6.31, 6.31, 18.93], [0.0, 0.0, 18.93], [0.0, 0.0, 21.91], [-6.31, 6.31, 21.91], [-6.31, 6.52, 24.77], [-8.4, 4.22, 24.82], [-0.24, 0.81, 28.35], [-6.32, 6.34, 27.59], [2.1, 6.47, 7.19], [0.0, 4.08, 7.01], [-0.0, 4.3, 9.85], [2.1, 6.2, 9.97], [2.1, 6.31, 12.99], [0.0, 4.2, 12.99], [0.0, 4.2, 15.96], [2.1, 6.31, 15.96], [2.1, 6.31, 18.93], [0.0, 4.2, 18.93], [0.0, 4.2, 21.91], [2.1, 6.31, 21.91], [2.12, 6.53, 24.75], [-0.01, 4.21, 24.83], [0.75, 4.46, 28.35], [2.32, 6.67, 28.13], [-2.1, 2.27, 7.19], [0.0, 8.29, 7.01], [-0.0, 8.5, 9.85], [-2.1, 2.0, 9.97], [-2.1, 2.1, 12.99], [0.0, 8.41, 12.99], [0.0, 8.41, 15.96], [-2.1, 2.1, 15.96], [-2.1, 2.1, 18.93], [0.0, 8.41, 18.93], [0.0, 8.41, 21.91], [-2.1, 2.1, 21.91], [-2.11, 2.34, 24.76], [-0.01, 8.41, 24.83], [-0.03, 8.44, 28.2], [-2.46, 2.38, 28.12], [-2.82, 9.86, 41.06], [-4.92, 9.16, 39.78], [-2.82, 9.86, 38.53], [-0.72, 10.56, 37.22], [-2.82, 9.86, 35.93], [-4.92, 9.16, 34.61], [-2.82, 9.88, 33.3], [-4.91, 9.17, 32.01], [-2.75, 9.89, 30.72], [-5.62, 4.26, 41.06], [-3.52, 11.96, 39.78], [-5.62, 4.26, 38.53], [-3.52, 4.96, 37.22], [-5.63, 4.26, 35.93], [-3.53, 11.97, 34.61], [-5.64, 4.26, 33.28], [-3.54, 11.96, 32.0], [-5.65, 4.27, 30.69], [-4.22, 7.06, 41.06], [-6.32, 6.36, 39.78], [-4.22, 7.06, 38.53], [-2.12, 7.76, 37.22], [-4.23, 7.06, 35.93], [-6.33, 6.36, 34.61], [-4.23, 7.05, 33.28], [-6.33, 6.36, 32.02], [-4.24, 7.04, 30.69], [-0.01, 8.46, 41.06], [-2.12, 7.76, 39.78], [-0.02, 8.46, 38.53], [2.08, 9.16, 37.22], [-0.02, 8.46, 35.93], [-2.12, 7.76, 34.61], [-0.02, 8.46, 33.29], [-2.13, 7.78, 32.04], [-0.02, 8.45, 30.69], [-2.82, 2.86, 41.06], [-0.72, 10.56, 39.78], [-2.82, 2.86, 38.53], [-0.72, 3.56, 37.22], [-2.82, 2.86, 35.93], [-0.72, 10.56, 34.61], [-2.81, 2.85, 33.3], [-0.7, 10.57, 32.03], [-2.79, 2.78, 30.71], [-1.42, 5.66, 41.06], [-3.52, 4.96, 39.78], [-1.42, 5.66, 38.53], [0.68, 6.36, 37.22], [-1.42, 5.66, 35.93], [-3.53, 4.96, 34.61], [-1.44, 5.66, 33.3], [-3.52, 4.94, 32.0], [-1.45, 5.73, 30.72], [2.79, 7.06, 41.06], [0.68, 6.36, 39.78], [2.79, 7.06, 38.53], [-3.52, 11.96, 37.22], [2.78, 7.06, 35.93], [0.68, 6.36, 34.61], [2.78, 7.04, 33.3], [0.66, 6.35, 32.04], [2.7, 7.03, 30.72], [-0.01, 1.46, 41.06], [2.08, 9.16, 39.78], [-0.02, 1.45, 38.53], [-6.33, 6.36, 37.22], [-0.02, 1.45, 35.93], [2.08, 9.16, 34.61], [-0.02, 1.46, 33.28], [2.09, 9.14, 32.03], [-0.01, 1.48, 30.69], [1.39, 4.26, 41.06], [-0.72, 3.56, 39.78], [1.38, 4.26, 38.53], [-4.93, 9.16, 37.22], [1.38, 4.26, 35.93], [-0.72, 3.56, 34.61], [1.39, 4.25, 33.28], [-0.73, 3.57, 32.0], [1.4, 4.24, 30.69]], "largest_force_eV_per_A": 0.023}, "notes_on_the_results": {"warnings": ["The Fermi level has reached r²SCAN's own valence band, whose carriers hold it back, so the barriers are less sure. The edges are read just behind the relaxed atoms.", "A negative barrier's size isn't reliable, since the edges were corrected after the charge had settled, and the k-mesh misses the band's extremum. It means that there is little or no barrier, and that the other is about the gap."]}, "run_times": ["structure search with the learned potential PET-MAD and D3 (161 atoms): 198 s on 16 vCPUs (Intel Xeon).", "r²SCAN+rVV10 potentials and edges of a bulk crystal in our DFT code (2 atoms): 3 s on 16 vCPUs (AMD EPYC).", "HSE06 band edges of a bulk crystal in our DFT code (2 atoms): 5 s on 16 vCPUs (AMD EPYC).", "r²SCAN+rVV10 relaxation of a slab in our DFT code, 3 runs (80 to 161 atoms): 86 to 447 s each on 16 vCPUs (AMD EPYC, Intel Xeon).", "r²SCAN+rVV10 single point of a slab in our DFT code (161 atoms): 271 s on 60 vCPUs (Intel Xeon).", "r²SCAN+rVV10 single point of a slab in our DFT code, 2 runs (80 to 81 atoms): 39 to 167 s each on 16 vCPUs (AMD EPYC)."]}